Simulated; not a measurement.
{"material": "a (111) superlattice of perovskite SrTiO₃ and CaTiO₃, with 3 and 1 planes of cations in turn, stress-free", "wanted": "its energy against competing phases", "series": ["a (111) superlattice of perovskite SrTiO₃ and another oxide, with 3 and 1 planes of cations in turn, stress-free: that oxide changes", "a (111) superlattice of perovskite SrTiO₃ and CaTiO₃, stress-free: the number of planes of each changes", "a (hkl) superlattice of perovskite SrTiO₃ and CaTiO₃, with 3 and 1 planes of cations in turn, stress-free: the layers' plane changes"], "method": "Plane-wave PAW DFT in VASP 6.6.1 (a patched build, r10), at 0 K and without spin, in a neutral periodic cell, Sr₆Ca₂Ti₈O₂₄. It has a cutoff of 600 eV, mostly the GW potentials, a correction for Pulay stress, and 8 k-points, moved a quarter of a step off Γ. The learned potential PET-MAD searched for distortions from 34 shaken starts, and PBEsol relaxed its lowest 3 minima and went on from the lowest. Each functional relaxed the atoms and the lattice itself, and went on downhill wherever a vibration at Γ was unstable, alone or with a strain, whose stiffness was taken from the learned potential. So only distortions with this cell's period were tried. Each other phase has its own search and relaxations, in a cell and on a k-mesh of its own. HSE06's energies are for the r²SCAN+rVV10 structures, as PBEsol's on a fine k-mesh plus the hybrid's change from it on a coarse one.", "definitions": "A formula unit is that of the undoped host, SrTiO₃, with its share of any added or missing atoms. Energies have no zero-point or thermal part, and no surfaces. A cell's framework is the bonds of the cations on Ti's sites, up to 1.3 times each one's mean length. The cell counts as its phase while it keeps most of the ideal framework's bonds, gains few others, and keeps roughly its shape, so it may be tilted, distorted, or rebuilt around a dopant. Coordinations are Hoppe's effective ones. Other compounds of these elements, which weren't tried, may lie lower.", "known_errors": ["These energies have no check against measurements for such oxides.", "No superlattice has a check against measurements.", "In four cases, finer k-meshes moved these energies by up to 1.5 meV per formula unit (6% of that difference), and HSE06's by up to 4 meV (1% of that one).", "The learned potential slightly favours polar forms. Of the first 135 cells that were searched again from another seed, two ended lower, by 1 and 4 meV per formula unit. "], "a_formula_unit_could_split_into": {"perovskite SrTiO₃": 0.75, "perovskite CaTiO₃": 0.25}, "its energy over the compounds into which it could split, in meV per formula unit": {"r²SCAN+rVV10": 53.5, "PBEsol": 45.5, "LDA": 52.5, "HSE06": 50.7, "methods_agree_on_the_sign": "yes"}, "each_phase_in_r²SCAN+rVV10": {"perovskite": {"space_group": "P1", "a_b_c_A": [3.881, 3.88, 3.881], "volume_per_formula_unit_A3": 58.45, "mean_bond_A_and_coordination": {"Sr": [2.709, 11.0], "Ca": [2.589, 8.8], "Ti": [1.946, 5.9]}, "framework's_bonds": {"ideal": 48, "lost": 0, "new": 0}, "largest_shift_from_an_ideal_site_A": 0.32, "HSE06_gap_eV": 3.78}, "perovskite SrTiO₃": {"space_group": "Cc", "a_b_c_A": [3.899, 3.899, 3.894], "volume_per_formula_unit_A3": 59.2, "mean_bond_A_and_coordination": {"Sr": [2.743, 11.7], "Ti": [1.949, 5.9]}, "framework's_bonds": {"ideal": 24, "lost": 0, "new": 0}, "largest_shift_from_an_ideal_site_A": 0.13, "HSE06_gap_eV": 3.49}, "perovskite CaTiO₃": {"space_group": "Pnma", "a_b_c_A": [3.813, 3.813, 3.802], "volume_per_formula_unit_A3": 55.25, "mean_bond_A_and_coordination": {"Ca": [2.462, 7.7], "Ti": [1.953, 6.0]}, "framework's_bonds": {"ideal": 24, "lost": 0, "new": 0}, "largest_shift_from_an_ideal_site_A": 0.44, "HSE06_gap_eV": 3.97}}, "run_times": ["a search with the learned potential PET-MAD, 4 runs (20 to 40 atoms): 93 to 692 s each on 16 vCPUs (AMD EPYC).", "PBEsol relaxation in VASP, 7 runs (40 atoms): 320 to 893 s each on 32 vCPUs (AMD EPYC).", "PBEsol forces on displaced atoms in VASP, 7 runs (40 atoms): 1,338 to 1,975 s each on 32 vCPUs (AMD EPYC, Intel Xeon).", "r²SCAN+rVV10 relaxation in VASP, 2 runs (40 atoms): 694 to 1,210 s each on 32 vCPUs (AMD EPYC).", "PBEsol permittivity and Born charges by perturbation theory in VASP, 2 runs (40 atoms): 1,369 to 1,790 s each on 32 vCPUs (AMD EPYC).", "r²SCAN+rVV10 forces on displaced atoms in VASP, 5 runs (40 atoms): 729 to 1,358 s each on 32 vCPUs (AMD EPYC).", "r²SCAN+rVV10 relaxation under constant forces in VASP, 6 runs (40 atoms): 976 to 2,170 s each on 32 vCPUs (AMD EPYC).", "r²SCAN+rVV10 levels on a fine mesh in VASP (40 atoms): 744 s on 32 vCPUs (AMD EPYC).", "PBEsol relaxation under constant forces in VASP, 3 runs (40 atoms): 333 to 1,272 s each on 32 vCPUs (AMD EPYC).", "PBEsol levels on a fine mesh in VASP, 2 runs (40 atoms): 407 to 507 s each on 32 vCPUs (AMD EPYC, Intel Xeon).", "LDA relaxation in VASP, 2 runs (40 atoms): 1,104 to 1,238 s each on 32 vCPUs (AMD EPYC).", "LDA forces on displaced atoms in VASP, 3 runs (40 atoms): 1,045 to 1,977 s each on 32 vCPUs (AMD EPYC).", "LDA permittivity and Born charges by perturbation theory in VASP (40 atoms): 1,591 s on 32 vCPUs (Intel Xeon).", "LDA relaxation under constant forces in VASP, 2 runs (40 atoms): 629 to 680 s each on 32 vCPUs (Intel Xeon).", "LDA levels on a fine mesh in VASP (40 atoms): 565 s on 32 vCPUs (AMD EPYC).", "HSE06 single point in VASP, 3 runs (20 to 40 atoms): 371 to 1,100 s each on 32 vCPUs (AMD EPYC).", "dielectric-dependent hybrid single point in VASP (40 atoms): 1,026 s on 32 vCPUs (Intel Xeon).", "PBEsol relaxation in VASP, 4 runs (20 atoms): 103 to 316 s each on 16 vCPUs (AMD EPYC, Intel Xeon).", "PBEsol forces on displaced atoms in VASP, 4 runs (20 atoms): 582 to 1,289 s each on 16 vCPUs (AMD EPYC).", "r²SCAN+rVV10 relaxation in VASP, 3 runs (20 atoms): 293 to 1,237 s each on 16 vCPUs (AMD EPYC).", "PBEsol permittivity and Born charges by perturbation theory in VASP, 2 runs (20 atoms): 872 to 1,308 s each on 16 vCPUs (AMD EPYC).", "r²SCAN+rVV10 forces on displaced atoms in VASP, 6 runs (20 atoms): 498 to 1,066 s each on 16 vCPUs (AMD EPYC, Intel Xeon).", "LDA relaxation in VASP, 2 runs (20 atoms): 141 to 856 s each on 16 vCPUs (AMD EPYC).", "LDA forces on displaced atoms in VASP, 4 runs (20 atoms): 135 to 623 s each on 16 vCPUs (AMD EPYC).", "PBEsol levels on a fine mesh in VASP, 2 runs (20 atoms): 107 to 176 s each on 16 vCPUs (AMD EPYC, Intel Xeon)."]}